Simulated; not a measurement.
{"formula": "Rb2Ti3O7", "space_group": "P2_1/m", "property": "band gap", "method": {"name": "HSE06, without phonons or spin–orbit coupling, but for the values that name the coupling", "program": "dft"}, "notes": ["HSE06's band edges were sought on its k-mesh, at points where the ground state's bands lie at or near their edges, and where its own levels pointed to a narrower gap. So a place that symmetry doesn't fix is usually taken from those bands, and is only rough.", "Coordinates of k are in the reciprocal axes of the conventional cell."], "structure": {"cell": {"a": 9.26, "b": 3.856, "c": 9.608, "beta": 100.75}, "sites": [["Rb", "2e", 0.0998, 0.25, 0.1769], ["Rb", "2e", 0.6568, 0.25, 0.0077], ["Ti", "2e", 0.1701, 0.25, 0.7152], ["Ti", "2e", 0.4816, 0.25, 0.6286], ["Ti", "2e", 0.7793, 0.25, 0.5254], ["O", "2e", 0.1385, 0.25, 0.8882], ["O", "2e", 0.2538, 0.25, 0.512], ["O", "2e", 0.3977, 0.25, 0.7838], ["O", "2e", 0.5445, 0.25, 0.4241], ["O", "2e", 0.6805, 0.25, 0.6929], ["O", "2e", 0.8203, 0.25, 0.3275], ["O", "2e", 0.9605, 0.25, 0.6241]], "relaxed_in": "r²SCAN", "starting_structure": "a guess, made by putting other elements into another crystal's structure, and relaxing or resizing it with learned potentials"}, "values": {"band_gap_eV": 4.68, "gap_type": "indirect", "valence_top_at": "near k = (0.36, 0.46, −0.51)", "conduction_bottom_at": "zone-boundary point k = (0.5, 0, 0)", "least_direct_gap_eV": 4.76, "least_direct_gap_at": "Γ", "band_gap_with_spin_orbit_eV": 4.68}, "ground_state": {"method": "r²SCAN", "program": "dft", "energy_above_hull_meV_per_atom": 16, "band_gap_eV": 3.45, "magnetic_order": "none"}, "notes_on_the_results": {"notes": ["Spin–orbit coupling doesn't change the gap in r²SCAN on this structure, and so is taken not to change HSE06's."], "on_the_method": {"known_error": "In our tests on 35 oxides of early transition metals to which it gave over 4 eV, HSE06's gap was always wider than the measured one, mostly an edge of absorption, by 1.0 eV on average."}}, "run_times": {"this_property": ["HSE06 single point with band energies (24 atoms, 18 k-points, bands at 8 k-points): 32 s on 16 vCPUs (Intel Xeon).", "r²SCAN+SOC single point with band energies (24 atoms, 30 k-points, with a search for the band edges over many further k-points): 35 s on 16 vCPUs (Intel Xeon).", "Together these used 18 vCPU-minutes.", "Of these, the runs added for a study of the band edges with spin–orbit coupling (methods run: r²SCAN+SOC) used 9.3 vCPU-minutes.", "A calculation may also rest on runs that weren't added for it."]}}